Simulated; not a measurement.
{"step": "SiF4* → SiF3* + F*", "face": "CsCl-type RuSi(110)", "method": "r²SCAN+rVV10 single points in two plane-wave PAW programs, our DFT code and VASP 6.6.1 (at 600 eV, mostly on its GW or hard potentials, with real-space projectors and from a rough start in RPBE), on a saddle and the minima on its two sides, as rev-vdW-DF2 made them from a learned potential's path. They share the slab of 64 atoms, the k-mesh and the smearing. Both values are without spin, so that they can be compared. rev-vdW-DF2 found no moment at the saddle, though r²SCAN may have a lower, magnetic state. The minima needn't be the lowest states of the reactants and products, and a star marks what is adsorbed. This tests the programs, and says nothing of the functional's own error.", "bonded": {"before": "Si to 1 Ru; F to 1 Ru", "top": "Si to 1 Ru; F to 1 Ru", "after": "Si to 1 Ru; F to 1 Ru"}, "top_above_the_minimum_before_it_eV": {"our DFT code": 0.043, "VASP": 0.036, "difference": "0.007 eV, of values near zero"}, "top_above_the_minimum_after_it_eV": {"our DFT code": 0.165, "VASP": 0.168, "difference": "0.003 eV, 1.8% of their mean size"}, "run_times": ["r²SCAN+rVV10 single point on a slab in our DFT code, with a search for lower electronic states, 3 runs (69 atoms): 126 to 865 s each on 16 vCPUs (Intel Xeon)."]}